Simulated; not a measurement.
{"material": "P6₄22 TaSi₂(0001) on R-3m RbYS₂(0001)", "family": "metals on semiconductors and insulators", "design": {"substrate": "RbYS2", "film": "TaSi2", "fit": 1}, "method": "One abrupt interface between two stoichiometric slabs in vacuum, at 0 K, with the film strained to the substrate. Indices are on the axes of each space group's standard setting. Each crystal was relaxed beforehand in r²SCAN+rVV10 in VASP. The learned potential PET-MAD ranked its faces and endings, and with D3 chose the arrangement, and but for magnetic metals and some other magnets set the film's thinning and inner displacements and each slab's far face, which DFT holds as they are. r²SCAN+rVV10 in our DFT code (PAW, 480 eV, dipole correction) relaxed up to 6 Å on each side of the interface, and the same atoms of each slab alone, for up to three pairs of endings. The values are those of the pair with the highest work of separation less the cost of its two cuts, which is the potential's less what the bare slabs gain in DFT. Band edges are those of the unstrained bulk crystals in HSE06, plus any spin–orbit shift from r²SCAN in VASP, lined up by the atoms' potentials in each slab's middle, and followed to the interface along any field there.", "check_against_measurements": {"summary": "The barriers were compared with published measurements on 249 pairs, whatever face was measured and with a pair's two barriers related by its measured gap, and were 0.45 eV off for electrons and 0.53 for holes (root mean square), with the largest misses on wide gaps. Their differences between two substrates under one metal beat predicting none, though for electrons only narrowly without the gaps of over 5 eV, but those between two metals on one substrate didn't: they were 0.44 eV off against 0.38, though 70% of those measured at 0.2 eV or more had the right sign. The works were compared with those of 62 pairs, mostly from liquid drops on ceramics or glass and then raised by 28% (the median by which the solid metals' calculated surface energies exceed their liquids' measured surface tensions), and were 0.76 J/m² too high on average, most of all on nitrides, SiC and diamond, and their differences were worse than predicting none (1.04 against 0.54 J/m²). The dipole is unchecked. Where two metals' barriers were calculated to differ by 0.65 eV or more, the measured difference was typically a third of that, so a ranking of metals is the calculation's, and may not hold in real contacts. The 25 electron barriers that were calculated at 0.6 eV or less, with 1.5 eV or more for holes, were 0.5 eV too low on average. About a fifth of the library was added after this comparison: most of its magnets, ordered alloys and semimetals, every crystal of over 24 atoms, and those with Pr, Nd or a noble gas. Eleven electron barriers with those metals, seven of them Cr's, were then 0.77 eV off, or 0.43 without Cr on BN, which was 2.2 eV too low. Three more were stopped unfinished.", "properties": {"electron barrier": {"bar": "missed, with an error in a change of substrate of 0.63 eV, against a bar of 0.40 and 1.31 for predicting no change", "least_change_taken_as_resolved": "0.65 eV"}, "hole barrier": {"bar": "missed, with an error in a change of substrate of 0.80 eV, against a bar of 0.40 and 1.71 for predicting no change", "least_change_taken_as_resolved": "0.8 eV"}}, "failed": {"a barrier's change between two metals on one substrate": "an error of 0.44 eV, against a bar of 0.40 and 0.38 for predicting no change", "work of separation": "an error in a change of 1.04 J/m², against a bar of 0.45 and 0.54 for predicting no change"}}, "known_limit": "Against measurements of liquid metals on crystals with a gap, this method's works of separation did worse than predicting no change. They are those of ideal, clean faces, and can be many times the measured ones, above all on diamond, SiC and nitrides. Our DFT code often warns that a k-mesh, which is shifted off Γ, lacks the crystal's symmetry. For 107 bulk crystals with that warning, the HSE06 gaps were within 0.1 eV of VASP's. Its effect on the slabs is untested.", "warnings": ["Nothing tests how far the two crystals would react in time, or whether this interface could be grown. Other faces, endings or oxygen contents can give very different values."], "caution": "Some of these results are doubtful; see the notes after them.", "substrate": {"formula": "RbYS2", "space_group": "R-3m", "lattice_lengths_A": [4.047, 4.047, 22.85], "face": "(0001)", "cells_in_the_ending": 2, "outer_planes_before_relaxing": "Rb, S₂ at 2.3 Å", "on_the_relaxed_bare_face": "each element's outermost atom lies at a depth of 0.0 Å for Rb, 2.0 Å for S and 3.5 Å for Y", "hse06_gap_eV": 3.22, "r2scan_rvv10_gap_without_spin_orbit_coupling_eV": 2.65, "spin_orbit_coupling_included": true, "bare_ionisation_energy_eV": 2.21, "bare_electron_affinity_eV": -1.01}, "film": {"formula": "TaSi2", "space_group": "P6_422", "lattice_lengths_A": [4.767, 4.767, 6.553], "face": "(0001)", "cells_in_the_ending": 1, "outer_planes_before_relaxing": "TaSi₂, TaSi₂ at 2.2 Å", "on_the_relaxed_bare_face": "each element's outermost atom lies at a depth of 0.0 Å for Si and 0.2 Å for Ta", "note": "The lattice lengths are the unstrained crystal's, and the bare levels the strained film's.", "bare_work_function_eV": 4.25}, "fit": "3 cells of TaSi₂(0001) on 4 of RbYS₂(0001), with [01-10] along [1-210], in 56.7 Å² and 102 atoms; the film is strained by −2.0% and −2.0% in the plane and +0.9% along its normal", "values": {"electron_barrier_eV": 2.91, "hole_barrier_eV": 0.31, "work_of_separation_J_per_m2": 0.3, "shortest_distance_across_A": 3.49, "interface_dipole_eV": 2.36}, "standard_errors": {"electron_barrier_eV": 0.2, "hole_barrier_eV": 0.2, "interface_dipole_eV": 0.2}, "definitions": {"electron_barrier_eV": "The substrate's conduction edge less the Fermi level.", "hole_barrier_eV": "The Fermi level less the substrate's valence edge.", "work_of_separation_J_per_m2": "The energy to part the interface into two relaxed slabs, with the film still strained.", "shortest_distance_across_A": "The shortest distance between an atom of the substrate and one of the film.", "interface_dipole_eV": "How far joining raises the film's levels against the substrate's, from where a common vacuum level puts them.", "standard_errors": "Rough allowances for tied endings, a field in a slab, charge in r²SCAN's bands or a semimetal's gap on the k-mesh. They aren't statistical, and leave out the method's own error."}, "search": ["the learned potential PET-MAD, with D3's dispersion, relaxed 30 placings, and has a work of separation of 0.45 J/m² for this one", "RbYS₂(0001) is made neutral by a partly filled outer plane, and ends, before relaxing and in 2 cells of its face, in Rb, S₂ at 2.3 Å", "TaSi₂ ends, before relaxing and in one cell of its face, in TaSi₂, TaSi₂ at 2.2 Å", "TaSi₂ is chiral, and the search may have laid it in either hand"], "other_endings": [], "bonding": "shortest distance across 3.49 Å (Si–Rb, the film's atom first); contacts within 1.17 times their covalent radii and 0.7 Å of both atoms' shortest: Si–Rb 3.5 per nm² at 3.49 Å, Ta–Rb 3.5 per nm² at 4.14–4.16 Å", "structure": {"cell_A": [[-8.095, 0.0, 0.0], [4.047, -7.01, 0.0], [0.0, 0.0, 50.4]], "symbols": "Rb S S Y Y S S Rb Rb S S Y Y S S Rb Rb S S Y Y S S Rb Rb S S Y Y S S Rb Rb S S Y Y S S Rb Rb S S Y Y S S Rb Ta Si Si Ta Si Si Ta Si Si Ta Si Si Ta Si Si Ta Si Si Ta Si Si Ta Si Si Ta Si Si Ta Si Si Ta Si Si Ta Si Si Ta Si Si Ta Si Si Ta Si Si Ta Si Si Ta Si Si Ta Si Si", "substrate_atoms": 48, "positions_from_the_learned_potential_A": [[-2.05, -3.52, 6.87], [-4.04, -4.67, 8.94], [-0.01, -4.68, 8.91], [0.01, -2.33, 10.37], [-2.05, -5.85, 10.42], [-2.01, -3.5, 11.88], [2.01, -3.51, 11.88], [-0.0, -4.67, 14.19], [-4.05, -4.67, 14.19], [-2.02, -5.84, 16.52], [-0.0, -2.34, 16.52], [2.02, -3.51, 18.0], [-2.02, -3.51, 18.0], [-0.0, -4.67, 19.47], [-4.05, -4.67, 19.47], [-0.0, -2.34, 21.8], [-2.02, -5.84, 21.8], [-2.04, -3.51, 24.04], [-6.06, -3.5, 24.05], [-4.07, -4.69, 25.6], [0.01, -4.67, 25.55], [-0.01, -2.34, 26.98], [-2.01, -5.83, 27.02], [-2.01, -3.49, 29.17], [-4.07, -0.02, 6.87], [-6.07, -1.16, 8.94], [-2.04, -1.17, 8.91], [2.04, -5.84, 10.37], [-4.07, -2.35, 10.42], [0.01, -7.0, 11.88], [-0.02, -0.01, 11.88], [-2.02, -1.17, 14.19], [-6.07, -1.17, 14.19], [-4.05, -2.34, 16.52], [2.02, -5.84, 16.52], [4.05, -7.01, 18.0], [-0.0, -7.01, 18.0], [-2.02, -1.17, 19.47], [-6.07, -1.17, 19.47], [2.02, -5.84, 21.8], [-4.05, -2.34, 21.8], [-4.07, -0.01, 24.04], [-4.03, -7.0, 24.04], [-6.09, -1.18, 25.6], [-2.01, -1.16, 25.55], [2.02, -5.85, 26.98], [-4.04, -2.33, 27.01], [0.03, -7.01, 29.16], [0.65, -1.98, 43.43], [3.31, -6.66, 43.53], [2.04, -4.3, 43.53], [0.65, -4.32, 41.31], [-6.06, -1.93, 41.31], [-0.73, -2.03, 41.3], [-5.42, -3.15, 39.12], [-6.71, -0.82, 39.13], [-0.08, -3.14, 39.12], [0.65, -1.98, 36.92], [3.32, -6.61, 36.92], [2.03, -4.36, 36.92], [0.65, -4.32, 34.73], [-6.06, -1.93, 34.74], [-0.73, -2.03, 34.74], [-5.42, -3.16, 32.62], [-6.74, -0.84, 32.5], [-0.04, -3.12, 32.48], [-3.39, -4.32, 43.43], [-4.78, -1.99, 43.53], [-2.0, -6.64, 43.53], [-3.39, -6.66, 41.31], [-2.01, -4.27, 41.31], [-4.77, -4.37, 41.3], [-1.37, -5.49, 39.12], [-2.66, -3.16, 39.13], [-4.12, -5.48, 39.12], [-3.4, -4.32, 36.93], [-4.78, -1.94, 36.93], [-2.02, -6.7, 36.93], [-3.39, -6.65, 34.74], [-2.02, -4.26, 34.76], [-4.77, -4.37, 34.74], [-1.37, -5.49, 32.66], [-2.72, -3.16, 32.53], [-4.07, -5.44, 32.5], [0.65, -6.65, 43.43], [-0.74, -4.32, 43.53], [-2.0, -1.97, 43.53], [-3.39, -1.98, 41.31], [2.04, -6.6, 41.31], [-0.73, -6.71, 41.3], [-1.37, -0.81, 39.12], [1.38, -5.49, 39.13], [-4.12, -0.81, 39.12], [0.65, -6.66, 36.93], [-0.73, -4.27, 36.93], [-2.01, -2.02, 36.93], [-3.39, -1.98, 34.76], [2.03, -6.6, 34.74], [-0.72, -6.71, 34.76], [-1.35, -0.8, 32.62], [1.33, -5.52, 32.49], [-4.06, -0.8, 32.52]], "relaxed_positions_A": [[-2.05, -3.52, 6.87], [-4.04, -4.67, 8.94], [-0.01, -4.68, 8.91], [0.01, -2.33, 10.37], [-2.05, -5.85, 10.42], [-2.01, -3.5, 11.88], [2.01, -3.51, 11.88], [0.0, -4.67, 14.19], [-4.05, -4.67, 14.19], [-2.02, -5.84, 16.52], [0.0, -2.34, 16.52], [2.02, -3.51, 18.0], [-2.02, -3.51, 18.0], [0.0, -4.67, 19.47], [-4.05, -4.67, 19.47], [0.0, -2.34, 21.8], [-2.02, -5.84, 21.8], [-2.03, -3.51, 24.11], [-6.06, -3.5, 24.11], [-4.07, -4.68, 25.62], [0.02, -4.66, 25.58], [-0.01, -2.34, 27.03], [-2.02, -5.84, 27.05], [-2.01, -3.5, 29.15], [-4.07, -0.02, 6.87], [-6.07, -1.16, 8.94], [-2.04, -1.17, 8.91], [2.04, -5.84, 10.37], [-4.07, -2.35, 10.42], [0.01, -7.0, 11.88], [-0.02, -0.01, 11.88], [-2.02, -1.17, 14.19], [-6.07, -1.17, 14.19], [-4.05, -2.34, 16.52], [2.02, -5.84, 16.52], [4.05, -7.01, 18.0], [0.0, -7.01, 18.0], [-2.02, -1.17, 19.47], [-6.07, -1.17, 19.47], [2.02, -5.84, 21.8], [-4.05, -2.34, 21.8], [-4.06, -0.01, 24.11], [-4.03, -7.0, 24.11], [-6.09, -1.18, 25.62], [-2.01, -1.16, 25.58], [2.02, -5.84, 27.04], [-4.04, -2.33, 27.05], [0.0, -6.99, 29.14], [0.65, -1.98, 43.53], [3.3, -6.66, 43.64], [2.04, -4.3, 43.63], [0.65, -4.32, 41.41], [-6.06, -1.93, 41.41], [-0.73, -2.04, 41.4], [-5.42, -3.15, 39.23], [-6.72, -0.82, 39.23], [-0.08, -3.14, 39.23], [0.65, -1.98, 37.02], [3.31, -6.62, 36.99], [2.03, -4.35, 36.99], [0.65, -4.32, 34.78], [-6.07, -1.91, 34.8], [-0.73, -2.05, 34.8], [-5.42, -3.15, 32.73], [-6.79, -0.88, 32.49], [-0.02, -3.1, 32.5], [-3.4, -4.32, 43.53], [-4.79, -1.99, 43.64], [-2.01, -6.64, 43.63], [-3.4, -6.66, 41.41], [-2.02, -4.27, 41.41], [-4.78, -4.37, 41.4], [-1.38, -5.49, 39.23], [-2.67, -3.16, 39.23], [-4.13, -5.48, 39.23], [-3.4, -4.32, 37.02], [-4.79, -1.95, 36.99], [-2.02, -6.69, 36.99], [-3.4, -6.66, 34.78], [-2.02, -4.25, 34.81], [-4.78, -4.39, 34.8], [-1.37, -5.48, 32.75], [-2.73, -3.19, 32.54], [-4.04, -5.4, 32.5], [0.65, -6.65, 43.53], [-0.74, -4.32, 43.64], [-2.01, -1.97, 43.63], [-3.4, -1.98, 41.41], [2.03, -6.6, 41.41], [-0.73, -6.71, 41.4], [-1.38, -0.81, 39.23], [1.38, -5.49, 39.23], [-4.13, -0.81, 39.23], [0.65, -6.66, 37.02], [-0.74, -4.29, 36.99], [-2.01, -2.02, 36.99], [-3.4, -1.98, 34.81], [2.03, -6.58, 34.8], [-0.73, -6.73, 34.81], [-1.39, -0.82, 32.73], [1.3, -5.57, 32.51], [-4.07, -0.77, 32.54]], "largest_force_eV_per_A": 0.031}, "notes_on_the_results": {"warnings": ["Alone, the slab of RbYS₂ has states deep in its gap, as a face that isn't fully reconstructed does. Its bare levels, the dipole and the work may therefore be far from a real surface's, and so may the line-up where the crystals hardly bond.", "The Fermi level has reached r²SCAN's own valence band, whose carriers hold it back, so the barriers are less sure. The edges are read just behind the relaxed atoms."]}, "run_times": ["structure search with the learned potential PET-MAD and D3 (102 atoms): 139 s on 16 vCPUs (AMD EPYC).", "r²SCAN+rVV10 potentials and edges of a bulk crystal in our DFT code (4 atoms): 6 s on 16 vCPUs (Intel Xeon).", "HSE06 band edges of a bulk crystal in our DFT code (4 atoms): 7 s on 16 vCPUs (AMD EPYC).", "r²SCAN+rVV10 relaxation of a slab in our DFT code, 3 runs (48 to 102 atoms): 32 to 216 s each on 16 vCPUs (AMD EPYC, Intel Xeon).", "r²SCAN+rVV10 single point of a slab in our DFT code, 3 runs (48 to 102 atoms): 70 to 277 s each on 16 vCPUs (AMD EPYC, Intel Xeon)."]}